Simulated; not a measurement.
{"series": "Adsorption of SiH3(NSi2H6) on metals with adsorbed O", "what_changes": "the metal, with its usual cover of O", "about": "These values are gathered from the members' own records, and the series may have further members that aren't given here. A pair of members is compared in the methods that have both. The methods disagree on it if two put it in opposite orders, each by more than any stated margin, and it's otherwise too close to tell if one is within that margin. Signs are counted likewise. A percentage is null where the mean size is within the margin. Agreement between methods doesn't show that they're right.", "quantities": [{"quantity": "adsorption energy, in eV", "methods_and_checks": ["Plane-wave PAW DFT, with one adsorbate in a periodic slab's cell. A learned potential proposed the poses, r²SCAN+rVV10 relaxed the best, and the other functionals took its lowest structure, which they relaxed again on metals and left as it was elsewhere, so another form may be lower in them. Each value is for the lowest structure found in which the adsorbate stays whole, counted from the clean slab and the free adsorbate, and is negative for binding. A member that reacted in every start, or in effect in its lowest structure, is missing. Reactions weren't searched for and no barrier was calculated, so a member with no remark on a lower product may be only metastable too. Members can also differ in their cell, as each one's coverage shows, and unlike surfaces in their slab's thickness and in how fully they're ended."], "members": [{"member": "Mo(110), with half a layer of O in threefold hollows (2×1)", "note": "0.9 per nm²; H bonded to the surface's Mo at 1.98 Å; the search also met a lower product of a reaction, at -3.54 eV in r²SCAN+rVV10; its class is unchecked against measurements", "r²SCAN+rVV10": -1.04, "rev-vdW-DF2": -0.91, "vdW-DF2": -0.68}, {"member": "Ru(0001), with a quarter layer of O in hcp hollows (2×2)", "note": "1.0 per nm²; H bonded to the surface's Ru at 1.83 Å; the search also met a lower product of a reaction, at -5.55 eV in r²SCAN+rVV10; its class is unchecked against measurements", "r²SCAN+rVV10": -1.47, "rev-vdW-DF2": -1.24, "vdW-DF2": -0.9}, {"member": "W(110), with half a layer of O in threefold hollows (2×1)", "note": "0.9 per nm²; H bonded to the surface's W at 1.95 Å; the search also met a lower product of a reaction, at -2.89 eV in r²SCAN+rVV10; its class is unchecked against measurements", "r²SCAN+rVV10": -0.99, "rev-vdW-DF2": -0.85, "vdW-DF2": -0.63}, {"member": "Ir(111), with a quarter layer of O in fcc hollows (2×2)", "note": "1.0 per nm²; N bonded to the surface's Ir at 2.37 Å; the search also met a lower product of a reaction, at -7.02 eV in r²SCAN+rVV10; its class is unchecked against measurements", "r²SCAN+rVV10": -0.83, "rev-vdW-DF2": -0.63, "vdW-DF2": -0.53}], "agreement": {"margin": 0.05, "all methods": {"on_each_member's_sign": {"agree": 4, "disagree": 0}, "on_each_pair's_order": {"agree": 5, "disagree": 0, "too_close_to_tell": 1}}, "rev-vdW-DF2 against r²SCAN+rVV10": {"on_each_member's_sign": {"agree": 4, "disagree": 0}, "on_each_pair's_order": {"agree": 5, "disagree": 0, "too_close_to_tell": 1}, "mean_difference": 0.175, "mean_absolute_difference_as_percent_of_the_mean_size": 16.2, "mean_absolute_difference_in_changes_between_members_as_percent_of_their_mean_size": 18.3}, "vdW-DF2 against r²SCAN+rVV10": {"on_each_member's_sign": {"agree": 4, "disagree": 0}, "on_each_pair's_order": {"agree": 5, "disagree": 0, "too_close_to_tell": 1}, "mean_difference": 0.397, "mean_absolute_difference_as_percent_of_the_mean_size": 36.7, "mean_absolute_difference_in_changes_between_members_as_percent_of_their_mean_size": 41.1}}}]}